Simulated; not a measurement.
{"formula": "K6AlTe4Cl", "space_group": "P6_3mc", "property": "Bader charges", "method": {"name": "r²SCAN+rVV10, with Bader's analysis of the density", "program": "our DFT code", "known_error": "In our tests on over 100 crystals, our DFT code's and VASP's mean charges of an element differed by 0.01 e in the median, and by about 0.3 e at most, in perchlorates, where our DFT code's match a calculation with all the electrons."}, "notes": ["A Bader charge is not an oxidation state: in a salt it's usually smaller, and in an alloy it also counts how the atoms share the space.", "Our own script averages the atoms' charges, and gives any maximum of the density on a bond between two like atoms of a non-metal or metalloid to those atoms.", "The values leave out spin–orbit coupling.", "The remaining notes are on the crystal's structure and ground state.", "The gap in r²SCAN+rVV10 is typically 20 to 30% too narrow, by our tests.", "With spin–orbit coupling a gap in r²SCAN+rVV10 is usually too narrow, so it needn't be nearer the real one than the gap without."], "values": {"mean_charges_e": {"K": 0.8, "Al": 1.99, "Te": -1.48, "Cl": -0.87}, "mean_basin_volumes_Å3": {"K": 23.4, "Al": 8.1, "Te": 59.9, "Cl": 36.0}}, "structure": {"cell": {"a": 11.092, "c": 7.956}, "sites": [["K", "6c", 0.1257, 0.8743, 0], ["K", "6c", 0.4787, 0.5213, 0.2984], ["Al", "2b", "1/3", "2/3", 0.6863], ["Te", "2b", "1/3", "2/3", 0.0181], ["Te", "6c", 0.2032, 0.7968, 0.5843], ["Cl", "2a", 0, 0, 0.2573]], "relaxed_in": "r²SCAN+rVV10", "starting_structure": "a guess, made by putting other elements into another crystal's structure, and relaxing or resizing it with learned potentials"}, "ground_state": {"method": "r²SCAN+rVV10", "program": "our DFT code", "energy_above_hull_meV_per_atom": 0, "magnetic_order": "none"}, "run_times": {"this_property": ["Our DFT code, r²SCAN+rVV10 single point with Bader charges (24 atoms, 80 k-points): 49 s on 16 vCPUs (Intel Xeon)."]}}